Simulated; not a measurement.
{"formula": "CuF3", "space_group": "P6_322", "property": "effective masses", "method": {"name": "r²SCAN without spin–orbit coupling or phonons, as the bare bands' conductivity masses, averaged over each edge's carriers at 300 K", "program": "The DFT code and BoltzTraP2 26.3.1"}, "notes": ["A carrier's mass is the harmonic mean over directions.", "The distance to the next band is the least at one k-point, among the states within 0.1 eV of the edge.", "The moments are held in their order, which a real crystal may have lost at 300 K. Another order, even of nearly the same energy, can halve or double a heavy mass.", "Coordinates of k are in the reciprocal axes of the conventional cell.", "The remaining notes are on the crystal's structure and ground state.", "r²SCAN can choose the wrong magnetic order, or give one to a crystal that really has none."], "caution": "Some of these results are doubtful; see the notes after them.", "values": {"electron_mass_mₑ": 4.0, "electron_masses_by_direction_mₑ": {"in the ab plane": 5.1, "along c": 2.9}, "electron_density_of_states_mass_mₑ": 8.8, "effective_density_of_conduction_states_at_300_K_per_cm3": 6.6e+20, "conduction_bottom_at": "near k = (0.33, 0.33, 0.36)", "distance_to_the_next_conduction_band_of_its_spin_eV": 0.05, "hole_mass_mₑ": 3.0, "hole_masses_by_direction_mₑ": {"in the ab plane": 3.0, "along c": 3.1}, "hole_density_of_states_mass_mₑ": 4.8, "effective_density_of_valence_states_at_300_K_per_cm3": 2.6e+20, "valence_top_at": "near k = (0.33, 0.33, 0.12)", "distance_to_the_next_valence_band_of_its_spin_eV": 0.15}, "structure": {"cell": {"a": 4.673, "c": 4.417}, "sites": [["Cu", "2c", "1/3", "2/3", 0.25], ["F", "6g", 0.6551, 0, 0]], "relaxed_in": "r²SCAN", "starting_structure": "a guess, made by putting other elements into another crystal's structure, and relaxing or resizing it with learned potentials"}, "ground_state": {"method": "r²SCAN", "program": "dft", "energy_above_hull_meV_per_atom": 21, "magnetic_order": "antiferromagnetic"}, "notes_on_the_results": {"notes": ["The conduction band comes within 0.02 eV of its bottom at a point near k = (0.33, 0.33, 0.37) too.", "The valence band comes within 0.02 eV of its top at a point near k = (0.33, 0.33, 0.1) too.", "HSE06 puts the valence top near k = (0, 0, 0.4), so the holes' masses may differ from these.", "The gap of these bands, 1.62 eV, is well under HSE06's, 3.56, but HSE06 can overstate the gaps of such compounds, so either may be the nearer.", "The remaining notes are on the crystal's structure and ground state.", "The crystal lies 21 meV per atom above another structure of this formula, one from our own calculations in space group R-3c.", "Without a U, the gap in r²SCAN of a compound with moments on an open d shell can be several times too narrow."], "on_the_method": {"known_error": "We have no test on magnets or on bands as narrow as its electrons' and holes', whose masses depend strongly on the functional, and whose real carriers often hop as small polarons."}}, "run_times": {"this_property": ["r²SCAN single point with band energies, 4 runs (8 atoms, 576 k-points, spin-polarised): from 11 s (bands at 100 k-points) to 19 s (bands at 320 k-points) on 16 vCPUs (AMD EPYC), summing to 65 s.", "r²SCAN single point with band energies, 2 runs (8 atoms, 576 k-points, spin-polarised): 15 s (bands at 12 k-points) and 16 s (bands at 2 k-points) on 4 vCPUs (AMD EPYC).", "BoltzTraP2, band interpolation and Boltzmann transport (8 atoms, 12 bands, 354 irreducible k-points): 17 s on 4 vCPUs (AMD EPYC).", "Together these used 21 vCPU-minutes."]}}